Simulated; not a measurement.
{"series": "Thermal ALD from CoCl2 and SiH4", "what_changes": "the film or its face", "about": "These values are gathered from the members' own records, and the series may have further members that aren't given here. A pair of members is compared in the methods that have both. The methods disagree on it if two put it in opposite orders, each by more than any stated margin, and it's otherwise too close to tell if one is within that margin. Signs are counted likewise. A percentage is null where the mean size is within the margin. Agreement between methods doesn't show that they're right.", "quantities": [{"quantity": "the lowest temperature at which the film grows, limited or not, in K", "methods_and_checks": ["Our own mean-field simulations of thermal ALD on one face of the film, every 25 °C from 50 to 650 °C, with rate constants from plane-wave DFT: rev-vdW-DF2's structures and vibrations, and each functional's single points. Doses are 10 Pa of the precursor for 2 s and 100 Pa of each co-reactant for 10 s. optB88-vdW is close kin to rev-vdW-DF2, and RPBE has no dispersion, which can give a molecule a false barrier to landing. The model has only the film's own surface and buries free carbon only where a quantity says so, so it can miss the decomposition that ends a real window. It assumes that by-products never return, so that an uphill cycle can run, that a dose of Si or B limits itself, and that just one layer of a compound film can react in a cycle, and mixes freely. It also assumes that H and a co-reactant's own species don't crowd the precursor's, though in DFT's layers they do. Many windows rest on that, so a note gives rev-vdW-DF2's value with shared crowding where it differs. Each cycle has its own list of steps, whose choice can change a carbon-bearing precursor's growth hundreds of times, and decide whether there is any. A full layer can jam, since a step's products need their whole size in it, which can give a false lack of growth. Growth can be very sensitive to those sizes: making one residue 7% smaller cut one cycle's a hundredfold, and giving fragments that differ only in H their own sizes, in place of one, moved some onsets by over 200 K, in several functionals alike. Growth counts as the film's where it's near its composition, the precursor doesn't go on depositing with its residues, and no one foreign solid stays favoured, with over one atom a nm² of its foreign elements on the face, through all the doses (in unlimited growth, the precursor's) of the last cycle, or of most of the last ones where they swing. One usually is after some dose, so a real film may be impure. Growth doesn't count as self-limited where a longer dose of the precursor, or of a co-reactant with Al or Zn, was found to raise the deposit steeply, to several layers. All four functionals put every checked deposition from a halide, a carbonyl or RuO4 too far uphill, by about half of its enthalpy's mean size, so a lack of growth, or etching, may be false even where they agree. This model missed our pass mark against published processes (70% of each outcome right, and temperatures within 50 K, better than guessing their median and 75% in order). So did an earlier version, whose cases guided its changes. It ran at its own doses, on flat faces, and is fitted to no case, but wasn't built blind to any. Growth counted, self-limited or not, at any temperature that the paper tried, unless one foreign solid stayed favoured. The figures are rev-vdW-DF2's. Its new cases are too few for a pass. Of 6 processes that grew the metal, it grew it in 3, but all of those are just old cases with one more dose. In 6 that grew an oxide or a nitride, it grew no metal, but nothing else either. For 7 precursors, its temperatures of decomposition were a mean 219 K from the published ones (42% of the absolute temperature; +162 K with its sign), or 120 K (23%; +40 K) if their carbon can become graphite, against 85 K for guessing their median. Many of the published ones are only upper bounds, and one is disputed. On the old cases, which are no test of the changes, it grew the metal in 19 of the 24 that did (RPBE in 4, and rev-vdW-DF2 in 2 if every adsorbate crowds every other), and wrongly in 3 of the 11 that didn't. It was off by 78 K (16%; +58 K) in 18 lowest reported temperatures of growth, against 47 K for guessing, and by 267 K (50%; +255 K) in 8 of decomposition, or 126 K (24%; +37 K) with graphite, against 86 K. Temperatures outside 50 to 650 °C count as those ends, and without graphite 9 of the 15 precursors didn't decompose below 650 °C. Most of the processes that grew the metal burn the ligands of Ru, Rh or Ir, and none confirms the model's growth from a chloride, or of a silicide or an aluminide. The model also missed our pass mark on published processes for Co, Cu, Ni, Pt, W and four nitrides, with no silicide or aluminide among them. They were listed beforehand, but the model was then changed after runs on closely related cycles, and a few weren't calculated. In rev-vdW-DF2 it grew the metal in 13 of 15 that did (7 if every adsorbate crowds every other, and 4 in RPBE), though two of those were only a Cu precursor's own decomposition. The count stayed at 13 until more of nitrogen's steps were added, which made it 14, but that came after these results had been seen, so the gain is no test. It grew the metal in just 2 of 12 more that had been set aside as poorer tests. It grew a conducting nitride in 2 of 10 that did, and only from 450 °C. Of 28 that gave an oxide, another nitride or nothing, it wrongly grew the conductor in 11 (4 with that crowding), and nothing in 14. With O₂ or O₃ as the only co-reactant, all 12 processes of Co, Cu, Ni and W really gave oxides, but it gave the metal in 7. It was off by a mean 122 K (23% of the absolute temperature; +89 K with its sign) in 11 lowest reported temperatures of growth, most of all on the nitrides, against 79 K for guessing their median. In 11 temperatures of decomposition, many only bounds and none on Cu or Ni, it was off by 264 K (51%; +264 K), or 135 K (26%; +84 K) with graphite, against 66 K. Those figures count as 650 °C the 2 that didn't grow below that, and the 7 that didn't decompose (1 with graphite)."], "members": [{"member": "Co(0001)", "note": "With shared crowding, 623 K. The cycles already deposit from 323 K in rev-vdW-DF2 (solid CoSi), 448 K in r²SCAN+rVV10 (solid Si) and 323 K in optB88-vdW (solid Co2Si), and only the favouring of that solid keeps this from counting. How much of it would form wasn't calculated. The model keeps such atoms on top, for another dose to remove, so a real film may be less pure, or that solid. For this halide the functionals may err downhill. rev-vdW-DF2's enthalpy of 1/2 [CoCl2]2(g) → Co(s) + Cl2(g) at 25 °C is 0.99 eV, 40% under ωB97M-V's 1.66 (which uses the metal's measured sublimation), and optB88-vdW's is near it. So their growth, above all by the precursor alone, may be false or begin too cold. The model doesn't let it, so any growth there may be false. At 75 °C in RPBE the cycles don't settle, but swing, and their mean is given. Such swings need the model's uniform layer, and may not be real.", "rev-vdW-DF2": 348.0, "r²SCAN+rVV10": 473.0, "optB88-vdW": 348.0, "RPBE": 348.0}, {"member": "CoSi(100)", "note": "None up to 923 K in rev-vdW-DF2, r²SCAN+rVV10, optB88-vdW and RPBE. For this halide the functionals may err downhill. rev-vdW-DF2's enthalpy of 1/2 [CoCl2]2(g) → Co(s) + Cl2(g) at 25 °C is 0.99 eV, 40% under ωB97M-V's 1.66 (which uses the metal's measured sublimation), and optB88-vdW's is near it. So their growth, above all by the precursor alone, may be false or begin too cold. Any metal from the precursor by itself grows at this compound face's rates, though it would soon cover the face, so such growth may be false. The model doesn't let it, so any growth there may be false. At 125 °C in optB88-vdW the cycles don't settle, but swing, and their mean is given. Such swings need the model's uniform layer, and may not be real."}, {"member": "CoSi₂(110)", "note": "Perhaps lower in rev-vdW-DF2, r²SCAN+rVV10, optB88-vdW and RPBE. With shared crowding, 448 K. At 125 °C rev-vdW-DF2 favours solid CoCl2 after CoCl2, by 0.15 eV an atom. The model keeps such atoms on top, for another dose to remove, so a real film may be less pure, or that solid. For this halide the functionals may err downhill. rev-vdW-DF2's enthalpy of 1/2 [CoCl2]2(g) → Co(s) + Cl2(g) at 25 °C is 0.99 eV, 40% under ωB97M-V's 1.66 (which uses the metal's measured sublimation), and optB88-vdW's is near it. So their growth, above all by the precursor alone, may be false or begin too cold. Any metal from the precursor by itself grows at this compound face's rates, though it would soon cover the face, so such growth may be false. The model doesn't let it, so any growth there may be false. In rev-vdW-DF2 at 50 to 400 °C a dose converts or removes nearly all of the main solid in the one layer within reach, so with a deeper reach it might go on.", "rev-vdW-DF2": 323.0, "r²SCAN+rVV10": 323.0, "optB88-vdW": 323.0, "RPBE": 323.0}, {"member": "CoSi₂(111)", "note": "With shared crowding, 448 K. At 200 °C rev-vdW-DF2 favours solid CoCl2 after CoCl2, by 0.10 eV an atom. The model keeps such atoms on top, for another dose to remove, so a real film may be less pure, or that solid. For this halide the functionals may err downhill. rev-vdW-DF2's enthalpy of 1/2 [CoCl2]2(g) → Co(s) + Cl2(g) at 25 °C is 0.99 eV, 40% under ωB97M-V's 1.66 (which uses the metal's measured sublimation), and optB88-vdW's is near it. So their growth, above all by the precursor alone, may be false or begin too cold. Any metal from the precursor by itself grows at this compound face's rates, though it would soon cover the face, so such growth may be false. The model doesn't let it, so any growth there may be false. Growth counts as self-limited at 400 to 450 and 650 °C in r²SCAN+rVV10, though it's unlimited at a lower temperature. Only thresholds tell the two apart, so it may still rise in step with the dose. At 100 °C in RPBE the cycles don't settle, but swing, and their mean is given. Such swings need the model's uniform layer, and may not be real. In rev-vdW-DF2 at 125 to 400 °C a dose converts or removes nearly all of the main solid in the one layer within reach, so with a deeper reach it might go on. Near or below the simulated amounts of Cl*, DFT's layers rebuild the face or react, so their saturation is unsure, and a real face may go on reacting.", "rev-vdW-DF2": 398.0, "r²SCAN+rVV10": 373.0, "optB88-vdW": 398.0, "RPBE": 498.0}], "agreement": {"margin": 25.0, "all methods but RPBE": {"on_each_member's_sign": {"agree": 3, "disagree": 0}, "on_each_pair's_order": {"agree": 1, "disagree": 1, "too_close_to_tell": 1}}, "all methods": {"on_each_member's_sign": {"agree": 3, "disagree": 0}, "on_each_pair's_order": {"agree": 1, "disagree": 1, "too_close_to_tell": 1}}, "r²SCAN+rVV10 against rev-vdW-DF2": {"on_each_member's_sign": {"agree": 3, "disagree": 0}, "on_each_pair's_order": {"agree": 1, "disagree": 1, "too_close_to_tell": 1}, "mean_difference": 33.3, "mean_absolute_difference_as_percent_of_the_mean_size": 14.0, "mean_absolute_difference_in_changes_between_members_as_percent_of_their_mean_size": 200.0}, "optB88-vdW against rev-vdW-DF2": {"on_each_member's_sign": {"agree": 3, "disagree": 0}, "on_each_pair's_order": {"agree": 2, "disagree": 0, "too_close_to_tell": 1}, "mean_difference": 0.0, "mean_absolute_difference_as_percent_of_the_mean_size": 0.0, "mean_absolute_difference_in_changes_between_members_as_percent_of_their_mean_size": 0.0}, "RPBE against rev-vdW-DF2": {"on_each_member's_sign": {"agree": 3, "disagree": 0}, "on_each_pair's_order": {"agree": 2, "disagree": 0, "too_close_to_tell": 1}, "mean_difference": 33.3, "mean_absolute_difference_as_percent_of_the_mean_size": 9.4, "mean_absolute_difference_in_changes_between_members_as_percent_of_their_mean_size": 133.3}}}, {"quantity": "the lowest temperature at which the precursor by itself goes on depositing its metal, or a carbide, nitride, oxide or phosphide of it, in K", "methods_and_checks": ["Our own mean-field simulations of thermal ALD on one face of the film, every 25 °C from 50 to 650 °C, with rate constants from plane-wave DFT: rev-vdW-DF2's structures and vibrations, and each functional's single points. Doses are 10 Pa of the precursor for 2 s and 100 Pa of each co-reactant for 10 s. optB88-vdW is close kin to rev-vdW-DF2, and RPBE has no dispersion, which can give a molecule a false barrier to landing. The model has only the film's own surface and buries free carbon only where a quantity says so, so it can miss the decomposition that ends a real window. It assumes that by-products never return, so that an uphill cycle can run, that a dose of Si or B limits itself, and that just one layer of a compound film can react in a cycle, and mixes freely. It also assumes that H and a co-reactant's own species don't crowd the precursor's, though in DFT's layers they do. Many windows rest on that, so a note gives rev-vdW-DF2's value with shared crowding where it differs. Each cycle has its own list of steps, whose choice can change a carbon-bearing precursor's growth hundreds of times, and decide whether there is any. A full layer can jam, since a step's products need their whole size in it, which can give a false lack of growth. Growth can be very sensitive to those sizes: making one residue 7% smaller cut one cycle's a hundredfold, and giving fragments that differ only in H their own sizes, in place of one, moved some onsets by over 200 K, in several functionals alike. Growth counts as the film's where it's near its composition, the precursor doesn't go on depositing with its residues, and no one foreign solid stays favoured, with over one atom a nm² of its foreign elements on the face, through all the doses (in unlimited growth, the precursor's) of the last cycle, or of most of the last ones where they swing. One usually is after some dose, so a real film may be impure. Growth doesn't count as self-limited where a longer dose of the precursor, or of a co-reactant with Al or Zn, was found to raise the deposit steeply, to several layers. All four functionals put every checked deposition from a halide, a carbonyl or RuO4 too far uphill, by about half of its enthalpy's mean size, so a lack of growth, or etching, may be false even where they agree. This model missed our pass mark against published processes (70% of each outcome right, and temperatures within 50 K, better than guessing their median and 75% in order). So did an earlier version, whose cases guided its changes. It ran at its own doses, on flat faces, and is fitted to no case, but wasn't built blind to any. Growth counted, self-limited or not, at any temperature that the paper tried, unless one foreign solid stayed favoured. The figures are rev-vdW-DF2's. Its new cases are too few for a pass. Of 6 processes that grew the metal, it grew it in 3, but all of those are just old cases with one more dose. In 6 that grew an oxide or a nitride, it grew no metal, but nothing else either. For 7 precursors, its temperatures of decomposition were a mean 219 K from the published ones (42% of the absolute temperature; +162 K with its sign), or 120 K (23%; +40 K) if their carbon can become graphite, against 85 K for guessing their median. Many of the published ones are only upper bounds, and one is disputed. On the old cases, which are no test of the changes, it grew the metal in 19 of the 24 that did (RPBE in 4, and rev-vdW-DF2 in 2 if every adsorbate crowds every other), and wrongly in 3 of the 11 that didn't. It was off by 78 K (16%; +58 K) in 18 lowest reported temperatures of growth, against 47 K for guessing, and by 267 K (50%; +255 K) in 8 of decomposition, or 126 K (24%; +37 K) with graphite, against 86 K. Temperatures outside 50 to 650 °C count as those ends, and without graphite 9 of the 15 precursors didn't decompose below 650 °C. Most of the processes that grew the metal burn the ligands of Ru, Rh or Ir, and none confirms the model's growth from a chloride, or of a silicide or an aluminide. The model also missed our pass mark on published processes for Co, Cu, Ni, Pt, W and four nitrides, with no silicide or aluminide among them. They were listed beforehand, but the model was then changed after runs on closely related cycles, and a few weren't calculated. In rev-vdW-DF2 it grew the metal in 13 of 15 that did (7 if every adsorbate crowds every other, and 4 in RPBE), though two of those were only a Cu precursor's own decomposition. The count stayed at 13 until more of nitrogen's steps were added, which made it 14, but that came after these results had been seen, so the gain is no test. It grew the metal in just 2 of 12 more that had been set aside as poorer tests. It grew a conducting nitride in 2 of 10 that did, and only from 450 °C. Of 28 that gave an oxide, another nitride or nothing, it wrongly grew the conductor in 11 (4 with that crowding), and nothing in 14. With O₂ or O₃ as the only co-reactant, all 12 processes of Co, Cu, Ni and W really gave oxides, but it gave the metal in 7. It was off by a mean 122 K (23% of the absolute temperature; +89 K with its sign) in 11 lowest reported temperatures of growth, most of all on the nitrides, against 79 K for guessing their median. In 11 temperatures of decomposition, many only bounds and none on Cu or Ni, it was off by 264 K (51%; +264 K), or 135 K (26%; +84 K) with graphite, against 66 K. Those figures count as 650 °C the 2 that didn't grow below that, and the 7 that didn't decompose (1 with graphite)."], "members": [{"member": "Co(0001)", "note": "None up to 923 K in r²SCAN+rVV10 and RPBE. For this halide the functionals may err downhill. rev-vdW-DF2's enthalpy of 1/2 [CoCl2]2(g) → Co(s) + Cl2(g) at 25 °C is 0.99 eV, 40% under ωB97M-V's 1.66 (which uses the metal's measured sublimation), and optB88-vdW's is near it. So their growth, above all by the precursor alone, may be false or begin too cold. The model doesn't let it, so any growth there may be false.", "rev-vdW-DF2": 573.0, "optB88-vdW": 623.0}, {"member": "CoSi(100)", "note": "None up to 923 K in r²SCAN+rVV10 and RPBE. For this halide the functionals may err downhill. rev-vdW-DF2's enthalpy of 1/2 [CoCl2]2(g) → Co(s) + Cl2(g) at 25 °C is 0.99 eV, 40% under ωB97M-V's 1.66 (which uses the metal's measured sublimation), and optB88-vdW's is near it. So their growth, above all by the precursor alone, may be false or begin too cold. Any metal from the precursor by itself grows at this compound face's rates, though it would soon cover the face, so such growth may be false. The model doesn't let it, so any growth there may be false.", "rev-vdW-DF2": 623.0, "optB88-vdW": 648.0}, {"member": "CoSi₂(110)", "note": "None up to 923 K in r²SCAN+rVV10 and RPBE. For this halide the functionals may err downhill. rev-vdW-DF2's enthalpy of 1/2 [CoCl2]2(g) → Co(s) + Cl2(g) at 25 °C is 0.99 eV, 40% under ωB97M-V's 1.66 (which uses the metal's measured sublimation), and optB88-vdW's is near it. So their growth, above all by the precursor alone, may be false or begin too cold. Any metal from the precursor by itself grows at this compound face's rates, though it would soon cover the face, so such growth may be false. The model doesn't let it, so any growth there may be false.", "rev-vdW-DF2": 523.0, "optB88-vdW": 598.0}, {"member": "CoSi₂(111)", "note": "None up to 923 K in r²SCAN+rVV10 and RPBE. For this halide the functionals may err downhill. rev-vdW-DF2's enthalpy of 1/2 [CoCl2]2(g) → Co(s) + Cl2(g) at 25 °C is 0.99 eV, 40% under ωB97M-V's 1.66 (which uses the metal's measured sublimation), and optB88-vdW's is near it. So their growth, above all by the precursor alone, may be false or begin too cold. Any metal from the precursor by itself grows at this compound face's rates, though it would soon cover the face, so such growth may be false. The model doesn't let it, so any growth there may be false. Near or below the simulated amounts of Cl*, DFT's layers rebuild the face or react, so their saturation is unsure, and a real face may go on reacting.", "rev-vdW-DF2": 523.0, "optB88-vdW": 598.0}], "agreement": {"margin": 25.0, "optB88-vdW against rev-vdW-DF2": {"on_each_member's_sign": {"agree": 4, "disagree": 0}, "on_each_pair's_order": {"agree": 2, "disagree": 0, "too_close_to_tell": 4}, "mean_difference": 56.2, "mean_absolute_difference_as_percent_of_the_mean_size": 10.0, "mean_absolute_difference_in_changes_between_members_as_percent_of_their_mean_size": 50.0}}}, {"quantity": "the width of the film's window of self-limited growth up to 400 °C, in K (25 for each temperature in it)", "methods_and_checks": ["Our own mean-field simulations of thermal ALD on one face of the film, every 25 °C from 50 to 650 °C, with rate constants from plane-wave DFT: rev-vdW-DF2's structures and vibrations, and each functional's single points. Doses are 10 Pa of the precursor for 2 s and 100 Pa of each co-reactant for 10 s. optB88-vdW is close kin to rev-vdW-DF2, and RPBE has no dispersion, which can give a molecule a false barrier to landing. The model has only the film's own surface and buries free carbon only where a quantity says so, so it can miss the decomposition that ends a real window. It assumes that by-products never return, so that an uphill cycle can run, that a dose of Si or B limits itself, and that just one layer of a compound film can react in a cycle, and mixes freely. It also assumes that H and a co-reactant's own species don't crowd the precursor's, though in DFT's layers they do. Many windows rest on that, so a note gives rev-vdW-DF2's value with shared crowding where it differs. Each cycle has its own list of steps, whose choice can change a carbon-bearing precursor's growth hundreds of times, and decide whether there is any. A full layer can jam, since a step's products need their whole size in it, which can give a false lack of growth. Growth can be very sensitive to those sizes: making one residue 7% smaller cut one cycle's a hundredfold, and giving fragments that differ only in H their own sizes, in place of one, moved some onsets by over 200 K, in several functionals alike. Growth counts as the film's where it's near its composition, the precursor doesn't go on depositing with its residues, and no one foreign solid stays favoured, with over one atom a nm² of its foreign elements on the face, through all the doses (in unlimited growth, the precursor's) of the last cycle, or of most of the last ones where they swing. One usually is after some dose, so a real film may be impure. Growth doesn't count as self-limited where a longer dose of the precursor, or of a co-reactant with Al or Zn, was found to raise the deposit steeply, to several layers. All four functionals put every checked deposition from a halide, a carbonyl or RuO4 too far uphill, by about half of its enthalpy's mean size, so a lack of growth, or etching, may be false even where they agree. This model missed our pass mark against published processes (70% of each outcome right, and temperatures within 50 K, better than guessing their median and 75% in order). So did an earlier version, whose cases guided its changes. It ran at its own doses, on flat faces, and is fitted to no case, but wasn't built blind to any. Growth counted, self-limited or not, at any temperature that the paper tried, unless one foreign solid stayed favoured. The figures are rev-vdW-DF2's. Its new cases are too few for a pass. Of 6 processes that grew the metal, it grew it in 3, but all of those are just old cases with one more dose. In 6 that grew an oxide or a nitride, it grew no metal, but nothing else either. For 7 precursors, its temperatures of decomposition were a mean 219 K from the published ones (42% of the absolute temperature; +162 K with its sign), or 120 K (23%; +40 K) if their carbon can become graphite, against 85 K for guessing their median. Many of the published ones are only upper bounds, and one is disputed. On the old cases, which are no test of the changes, it grew the metal in 19 of the 24 that did (RPBE in 4, and rev-vdW-DF2 in 2 if every adsorbate crowds every other), and wrongly in 3 of the 11 that didn't. It was off by 78 K (16%; +58 K) in 18 lowest reported temperatures of growth, against 47 K for guessing, and by 267 K (50%; +255 K) in 8 of decomposition, or 126 K (24%; +37 K) with graphite, against 86 K. Temperatures outside 50 to 650 °C count as those ends, and without graphite 9 of the 15 precursors didn't decompose below 650 °C. Most of the processes that grew the metal burn the ligands of Ru, Rh or Ir, and none confirms the model's growth from a chloride, or of a silicide or an aluminide. The model also missed our pass mark on published processes for Co, Cu, Ni, Pt, W and four nitrides, with no silicide or aluminide among them. They were listed beforehand, but the model was then changed after runs on closely related cycles, and a few weren't calculated. In rev-vdW-DF2 it grew the metal in 13 of 15 that did (7 if every adsorbate crowds every other, and 4 in RPBE), though two of those were only a Cu precursor's own decomposition. The count stayed at 13 until more of nitrogen's steps were added, which made it 14, but that came after these results had been seen, so the gain is no test. It grew the metal in just 2 of 12 more that had been set aside as poorer tests. It grew a conducting nitride in 2 of 10 that did, and only from 450 °C. Of 28 that gave an oxide, another nitride or nothing, it wrongly grew the conductor in 11 (4 with that crowding), and nothing in 14. With O₂ or O₃ as the only co-reactant, all 12 processes of Co, Cu, Ni and W really gave oxides, but it gave the metal in 7. It was off by a mean 122 K (23% of the absolute temperature; +89 K with its sign) in 11 lowest reported temperatures of growth, most of all on the nitrides, against 79 K for guessing their median. In 11 temperatures of decomposition, many only bounds and none on Cu or Ni, it was off by 264 K (51%; +264 K), or 135 K (26%; +84 K) with graphite, against 66 K. Those figures count as 650 °C the 2 that didn't grow below that, and the 7 that didn't decompose (1 with graphite)."], "members": [{"member": "Co(0001)", "note": "With shared crowding, 50 K. The model keeps such atoms on top, for another dose to remove, so a real film may be less pure, or that solid. For this halide the functionals may err downhill. rev-vdW-DF2's enthalpy of 1/2 [CoCl2]2(g) → Co(s) + Cl2(g) at 25 °C is 0.99 eV, 40% under ωB97M-V's 1.66 (which uses the metal's measured sublimation), and optB88-vdW's is near it. So their growth, above all by the precursor alone, may be false or begin too cold. The model doesn't let it, so any growth there may be false. At 75 °C in RPBE the cycles don't settle, but swing, and their mean is given. Such swings need the model's uniform layer, and may not be real.", "optB88-vdW": 350.0, "RPBE": 350.0}, {"member": "CoSi(100)", "note": "For this halide the functionals may err downhill. rev-vdW-DF2's enthalpy of 1/2 [CoCl2]2(g) → Co(s) + Cl2(g) at 25 °C is 0.99 eV, 40% under ωB97M-V's 1.66 (which uses the metal's measured sublimation), and optB88-vdW's is near it. So their growth, above all by the precursor alone, may be false or begin too cold. Any metal from the precursor by itself grows at this compound face's rates, though it would soon cover the face, so such growth may be false. The model doesn't let it, so any growth there may be false. At 125 °C in optB88-vdW the cycles don't settle, but swing, and their mean is given. Such swings need the model's uniform layer, and may not be real.", "rev-vdW-DF2": 0.0, "r²SCAN+rVV10": 0.0, "optB88-vdW": 0.0, "RPBE": 0.0}, {"member": "CoSi₂(110)", "note": "With shared crowding, 175 K. At 125 °C rev-vdW-DF2 favours solid CoCl2 after CoCl2, by 0.15 eV an atom. The model keeps such atoms on top, for another dose to remove, so a real film may be less pure, or that solid. For this halide the functionals may err downhill. rev-vdW-DF2's enthalpy of 1/2 [CoCl2]2(g) → Co(s) + Cl2(g) at 25 °C is 0.99 eV, 40% under ωB97M-V's 1.66 (which uses the metal's measured sublimation), and optB88-vdW's is near it. So their growth, above all by the precursor alone, may be false or begin too cold. Any metal from the precursor by itself grows at this compound face's rates, though it would soon cover the face, so such growth may be false. The model doesn't let it, so any growth there may be false. In rev-vdW-DF2 at 50 to 400 °C a dose converts or removes nearly all of the main solid in the one layer within reach, so with a deeper reach it might go on.", "rev-vdW-DF2": 150.0, "r²SCAN+rVV10": 200.0, "optB88-vdW": 100.0, "RPBE": 375.0}, {"member": "CoSi₂(111)", "note": "At 200 °C rev-vdW-DF2 favours solid CoCl2 after CoCl2, by 0.10 eV an atom. The model keeps such atoms on top, for another dose to remove, so a real film may be less pure, or that solid. For this halide the functionals may err downhill. rev-vdW-DF2's enthalpy of 1/2 [CoCl2]2(g) → Co(s) + Cl2(g) at 25 °C is 0.99 eV, 40% under ωB97M-V's 1.66 (which uses the metal's measured sublimation), and optB88-vdW's is near it. So their growth, above all by the precursor alone, may be false or begin too cold. Any metal from the precursor by itself grows at this compound face's rates, though it would soon cover the face, so such growth may be false. The model doesn't let it, so any growth there may be false. Growth counts as self-limited at 400 to 450 and 650 °C in r²SCAN+rVV10, though it's unlimited at a lower temperature. Only thresholds tell the two apart, so it may still rise in step with the dose. At 100 °C in RPBE the cycles don't settle, but swing, and their mean is given. Such swings need the model's uniform layer, and may not be real. In rev-vdW-DF2 at 125 to 400 °C a dose converts or removes nearly all of the main solid in the one layer within reach, so with a deeper reach it might go on. Near or below the simulated amounts of Cl*, DFT's layers rebuild the face or react, so their saturation is unsure, and a real face may go on reacting.", "rev-vdW-DF2": 150.0, "optB88-vdW": 150.0, "RPBE": 200.0}]}]}